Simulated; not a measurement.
{"series": "The slip by 1/2[1 -1 0] on (1 1 0) in rock-salt TiC, by biaxial strain", "what_changes": "the biaxial strain", "about": "These values are gathered from the members' own records, and the series may have further members that aren't given here. A pair of members is compared in the methods that have both. The methods disagree on it if two put it in opposite orders, each by more than any stated margin, and it's otherwise too close to tell if one is within that margin. Signs are counted likewise. A percentage is null where the mean size is within the margin. Agreement between methods doesn't show that they're right.", "quantities": [{"quantity": "the highest energy on the straight path, in mJ/m²", "methods_and_checks": [{"for": ["−2% of biaxial strain", "+2% of biaxial strain"], "about": "r²SCAN relaxed a member in the DFT code, with plane waves and PAW, and any other functional is a single point on that structure, scaled to its own volume but for HSE06 and TASK. The strain lies in the fault's plane, and the crystal is free along the normal. The energy of slip hasn't been checked against measurements. The effect of strain or of carriers hasn't been checked against measurements."}, {"for": ["none"], "about": "r²SCAN relaxed a member in the DFT code, with plane waves and PAW, and any other functional is a single point on that structure, scaled to its own volume but for HSE06 and TASK. The energy of slip hasn't been checked against measurements."}], "members": [{"member": "−2% of biaxial strain", "r2SCAN": 2614.0, "PBEsol": 2807.0, "RPBE": 2360.0, "LDA": 2945.0}, {"member": "none", "r2SCAN": 2409.0, "PBEsol": 2627.0, "RPBE": 2182.0, "LDA": 2760.0}, {"member": "+2% of biaxial strain", "r2SCAN": 2178.0, "PBEsol": 2430.0, "RPBE": 1985.0, "LDA": 2558.0}], "agreement": {"margin": 5.0, "all methods": {"on_each_member's_sign": {"agree": 3, "disagree": 0}, "on_each_pair's_order": {"agree": 3, "disagree": 0}}, "PBEsol against r2SCAN": {"on_each_member's_sign": {"agree": 3, "disagree": 0}, "on_each_pair's_order": {"agree": 3, "disagree": 0}, "mean_difference": 221.0, "mean_absolute_difference_as_percent_of_the_mean_size": 9.2, "mean_absolute_difference_in_changes_between_members_as_percent_of_their_mean_size": 13.5}, "RPBE against r2SCAN": {"on_each_member's_sign": {"agree": 3, "disagree": 0}, "on_each_pair's_order": {"agree": 3, "disagree": 0}, "mean_difference": -225.0, "mean_absolute_difference_as_percent_of_the_mean_size": 9.4, "mean_absolute_difference_in_changes_between_members_as_percent_of_their_mean_size": 14.0}, "LDA against r2SCAN": {"on_each_member's_sign": {"agree": 3, "disagree": 0}, "on_each_pair's_order": {"agree": 3, "disagree": 0}, "mean_difference": 354.0, "mean_absolute_difference_as_percent_of_the_mean_size": 14.7, "mean_absolute_difference_in_changes_between_members_as_percent_of_their_mean_size": 11.2}}}]}